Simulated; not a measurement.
{"property": "how strain changes a point defect's energies", "host": "wurtzite GaN", "formula": "GaN", "defect": "Mg on a site of Ga paired with an interstitial H", "symbol": "Mg_Ga–H_i", "method": "Plane-wave PAW DFT, in a supercell of 156 sites with one k-point away from Γ, Gaussian smearing of 0.01 eV and no symmetry, at 0 K and without vibrations, dispersion or spin–orbit coupling. Each charge starts from its own lowest site, structure and spin, which a search of many sites, rebonded shapes and random moves had found in r²SCAN and HSE06, without strain and with an older build. HSE06 relaxed the atoms to 0.005 eV/Å without strain, and to 0.01 at each strain of the series. DD-r²SCAN and r²SCAN each moved the atoms again, without strain. Each method has its own lattice and elastic constants, and its cutoff's middle is 510 eV in HSE06, 570 eV in DD-r²SCAN and 570 eV in r²SCAN. DD-r²SCAN is a dielectric-dependent global hybrid on r²SCAN, whose 18.4% of exact exchange is the inverse of r²SCAN's optical permittivity. G₀W₀ gives only the slope of the host's gap, on r²SCAN's orbitals and lattice and among 6×6×2 k-points, and warned that its gap or screening isn't converged. Each relaxed cell was searched for lower electronic states. A strained one starts from the unstrained structure and magnetic order, so another form may come lower under strain. Dipoles come from the stress less the perfect supercell's, averaged over the defect's own symmetry.", "known_error": "Against measurements, and as a share of their mean size, HSE06 missed the volumes of 12 dopants in Si, Ge, GaAs and diamond by 20% on average, the pressure shifts of 16 levels in Si, Ge, GaAs and InP by 19%, and the traceless dipoles of 6 defects in Si and diamond by 26%, with every clear sign right. Most of those levels' shifts are largely the band's own. No other host was checked, and so no oxide or nitride.", "definitions": "Strain and stress are positive in tension. The conventional cell's a lies along x and its b in the plane of x and y, and tensors are listed as xx, yy, zz, yz, xz and xy. The elastic dipole is minus the formation energy's slope in the strain, with the atoms' chemical potentials fixed. The relaxation volume is that energy's slope in the pressure, where 1 Å³ is 6.24 meV/GPa. It's the crystal's change of volume at a fixed number of sites. An atom's listed neighbours are only its nearest, and may leave out bonds that are over about a tenth longer. Under biaxial strain the crystal is a film on the named plane with a free face, and under uniaxial stress a bar along the named direction with free sides, both by linear elasticity. Slopes are for the printed orientation under each equivalent plane or direction. The series takes at each sign the one that lowers the energy most, as if the defect could turn. The values hold only for the printed form and its copies under the host's symmetry. Any form on an unlike site or along an unlike bond (basal instead of along c, or the reverse) wasn't strained, though it can lie close in energy and have slopes of the other sign.", "notes": [], "host_crystal": {"space_group": "P6_3mc", "a_b_c_Å": {"HSE06": [3.185, 3.185, 5.178], "DD-r²SCAN": [3.171, 3.171, 5.157], "r²SCAN": [3.184, 3.184, 5.184]}, "volume_per_atom_Å3": {"HSE06": 11.37, "DD-r²SCAN": 11.23, "r²SCAN": 11.38}, "bulk_modulus_GPa": {"HSE06": 199, "DD-r²SCAN": 209, "r²SCAN": 196}, "elastic_constants_in_HSE06_GPa": {"C11": 368, "C12": 134, "C13": 96, "C33": 402, "C44": 101, "C66": 117}, "band_gap_eV": {"HSE06": 3.22, "DD-r²SCAN": 3.81, "r²SCAN": 2.37}, "gap_under_pressure_meV_per_GPa": {"HSE06": 38.6, "DD-r²SCAN": 37.6, "r²SCAN": 35.7, "G₀W₀": 46.2}}, "states": [{"charge": 0, "net_spin_μB": 0, "structure_in_HSE06": {"point_group_within_0.1_Å": "m", "in_words": "One Mg has 4 N at 2.02 to 2.18 Å, and lies on a site of Ga, which in the perfect crystal has 4 neighbours at a mean 1.95 Å. One H lies between the sites, with 1 N at 1.02 Å.", "nearest_atoms_Å": ["Mg 1.32 0.76 0.51", "H -1.31 -0.76 -0.51", "N -0.47 -0.27 -0.19", "N 2.98 -0.20 -0.12", "N 1.32 2.68 -0.12", "N 1.32 0.76 2.54"]}, "Bader_charges_and_volumes_in_HSE06": "Mg +1.70 e and 5.2 Å³; H +0.36 e and 2.1 Å³; the perfect host's Ga +1.69 e and 9.1 Å³; the perfect host's N -1.69 e and 13.7 Å³", "elastic_dipole_eV": {"HSE06": [5.8, 8.0, 7.6, -0.8, -1.3, -1.9], "DD-r²SCAN": [6.1, 8.3, 7.9, -0.8, -1.3, -1.9], "r²SCAN": [5.8, 8.0, 7.6, -0.8, -1.3, -1.9]}, "relaxation_volume_Å3": {"HSE06": 5.8, "DD-r²SCAN": 5.7, "r²SCAN": 5.8}, "slopes_of_the_formation_energy": {"meV_per_%_of_biaxial_strain": {"(0 0 1)": {"HSE06": -102, "DD-r²SCAN": -106, "r²SCAN": -102}}, "meV_per_%_of_strain_under_uniaxial_stress": {"[1 0 0], [1 1 0]": {"HSE06": -20, "DD-r²SCAN": -21, "r²SCAN": -20}, "[0 1 0]": {"HSE06": -64, "DD-r²SCAN": -65, "r²SCAN": -63}}}}], "agreement_of_the_methods": "Each of the defect's volumes and slopes has 3 methods. Of the 4 that aren't close to zero, they agree on every sign, and their range is a median 3% of the largest size.", "series_in_HSE06": {"hydrostatic_pressure": {"volume_change_%": [-1.5, 0.0, 1.5], "pressure_GPa": [3.09, 0.0, -2.88], "band_gap_eV": [3.341, 3.225, 3.11], "charge_0": {"change_in_formation_energy_meV": [107, 0, -108], "mean_distance_from_Mg_to_its_4_nearest_N_Å": [2.05, 2.064, 2.078], "mean_distance_from_H_to_its_1_nearest_N_Å": [1.024, 1.024, 1.025]}}, "biaxial_strain_on_(0 0 1)": {"strain_%": [-2.0, -1.0, 0.0, 1.0, 2.0], "stress_GPa": [-9.77, -4.71, 0.0, 4.37, 8.4], "volume_change_per_unit_strain": 1.52, "band_gap_eV": [3.321, 3.282, 3.225, 3.094, 2.944], "charge_0": {"change_in_formation_energy_meV": [187, 98, 0, -105, -218], "mean_distance_from_Mg_to_its_4_nearest_N_Å": [2.033, 2.048, 2.064, 2.08, 2.097], "mean_distance_from_H_to_its_1_nearest_N_Å": [1.023, 1.024, 1.024, 1.025, 1.025]}}, "uniaxial_stress_along_[1 0 0]_unless_another_is_named": {"strain_%": [-1.0, 0.0, 1.0], "stress_GPa": [-3.15, 0.0, 3.02], "volume_change_per_unit_strain": 0.52, "band_gap_eV": [3.206, 3.225, 3.166], "charge_0": {"direction": ["[1 0 0]", null, "[0 1 0]"], "change_in_formation_energy_meV": [18, 0, -65], "mean_distance_from_Mg_to_its_4_nearest_N_Å": [2.058, 2.064, 2.068], "mean_distance_from_H_to_its_1_nearest_N_Å": [1.024, 1.024, 1.024]}}}, "run_times": ["HSE06 relaxation and search for lower states of the perfect supercell, in the DFT code (156 atoms): 30 s on one H200.", "HSE06 relaxation and search for lower states, in the DFT code (157 atoms): 42 s on one H100.", "HSE06 relaxations and searches for lower states under strain of the perfect supercell, in the DFT code, 4 runs (156 atoms): 46 to 88 s each on one H200.", "HSE06 relaxations and searches for lower states under strain, in the DFT code (157 atoms): 191 s on one H100.", "DD-r²SCAN relaxation and search for lower states of the perfect supercell, in the DFT code (156 atoms): 40 s on one H200.", "DD-r²SCAN relaxation and search for lower states, in the DFT code (157 atoms): 39 s on one H100.", "r²SCAN relaxation and search for lower states of the perfect supercell, in the DFT code (156 atoms): 181 s on 8 vCPUs (AMD EPYC).", "r²SCAN relaxation and search for lower states, in the DFT code (157 atoms): 183 s on 8 vCPUs (Intel Xeon)."]}